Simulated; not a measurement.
{"series": "Ordered monolayers: R = octadecyl; bare Mo(110); 3.58 molecules per nm²", "what_changes": "the head", "about": "These values are gathered from the members' own records, and the series may have further members that aren't given here. A pair of members is compared in the methods that have both. The methods disagree on it if two put it in opposite orders, each by more than any stated margin, and it's otherwise too close to tell if one is within that margin. Signs are counted likewise. A percentage is null where the mean size is within the margin. Agreement between methods doesn't show that they're right.", "quantities": [{"quantity": "the energy of the equation, per molecule, in eV", "methods_and_checks": ["Plane-wave PAW DFT in VASP 6.6.1, at 0 K with no vibrations. rev-vdW-DF2 relaxed the structures, and r²SCAN+rVV10, optB88-vdW and BEEF-vdW are single points on those. These calculations missed our marks against measured monolayers, as their changes of work function are off by 69 to 87%, mostly too negative, and their energies are unchecked. A second, harder search of 55 random layers found a packing over 0.1 eV lower for 3 of them, by up to 0.3 eV (16%). It moved their changes of work function, which depend strongly on the packing, by about 0.14 eV (12%) on average, and by up to 1.6 eV."], "members": [{"member": "R–COOH → RCOO* + ½ H₂", "note": "A carboxylate has bent over, and binds through its carbon too, with two single C–O bonds. Its dipole is unlike the upright form's.", "rev-vdW-DF2": -3.93, "r²SCAN+rVV10": -4.08, "optB88-vdW": -4.57, "BEEF-vdW": -2.98}, {"member": "R–C≡CH → RCC* + ½ H₂", "rev-vdW-DF2": -4.91, "r²SCAN+rVV10": -5.19, "optB88-vdW": -5.31, "BEEF-vdW": -4.2}, {"member": "R–NH₂ → RNH₂*", "rev-vdW-DF2": -2.64, "r²SCAN+rVV10": -2.75, "optB88-vdW": -3.26, "BEEF-vdW": -1.97}, {"member": "R–OH → RO* + ½ H₂", "rev-vdW-DF2": -3.2, "r²SCAN+rVV10": -3.32, "optB88-vdW": -3.84, "BEEF-vdW": -2.6}, {"member": "R–PO(OH)₂ → RPO₃* + H₂", "rev-vdW-DF2": -4.78, "r²SCAN+rVV10": -4.99, "optB88-vdW": -5.51, "BEEF-vdW": -4.17}, {"member": "R–PO(OH)₂ → RPO₃H* + ½ H₂", "rev-vdW-DF2": -4.13, "r²SCAN+rVV10": -4.39, "optB88-vdW": -4.87, "BEEF-vdW": -3.23}, {"member": "R–SH → RS* + ½ H₂", "rev-vdW-DF2": -4.01, "r²SCAN+rVV10": -4.17, "optB88-vdW": -4.55, "BEEF-vdW": -3.43}, {"member": "R–SO₃H → RSO₃* + ½ H₂", "rev-vdW-DF2": -3.91, "r²SCAN+rVV10": -4.14, "optB88-vdW": -4.62, "BEEF-vdW": -3.31}], "agreement": {"margin": 0.1, "all methods": {"on_each_member's_sign": {"agree": 8, "disagree": 0}, "on_each_pair's_order": {"agree": 22, "disagree": 2, "too_close_to_tell": 4}}, "r²SCAN+rVV10 against rev-vdW-DF2": {"on_each_member's_sign": {"agree": 8, "disagree": 0}, "on_each_pair's_order": {"agree": 25, "disagree": 0, "too_close_to_tell": 3}, "mean_difference": -0.19, "mean_absolute_difference_as_percent_of_the_mean_size": 4.8, "mean_absolute_difference_in_changes_between_members_as_percent_of_their_mean_size": 8.9}, "optB88-vdW against rev-vdW-DF2": {"on_each_member's_sign": {"agree": 8, "disagree": 0}, "on_each_pair's_order": {"agree": 24, "disagree": 1, "too_close_to_tell": 3}, "mean_difference": -0.627, "mean_absolute_difference_as_percent_of_the_mean_size": 15.9, "mean_absolute_difference_in_changes_between_members_as_percent_of_their_mean_size": 14.7}, "BEEF-vdW against rev-vdW-DF2": {"on_each_member's_sign": {"agree": 8, "disagree": 0}, "on_each_pair's_order": {"agree": 22, "disagree": 1, "too_close_to_tell": 5}, "mean_difference": 0.703, "mean_absolute_difference_as_percent_of_the_mean_size": 17.8, "mean_absolute_difference_in_changes_between_members_as_percent_of_their_mean_size": 18.3}}}, {"quantity": "the change of work function, in eV", "methods_and_checks": ["Plane-wave PAW DFT in VASP 6.6.1, at 0 K with no vibrations. rev-vdW-DF2 relaxed the structures, and r²SCAN+rVV10, optB88-vdW and BEEF-vdW are single points on those. These calculations missed our marks against measured monolayers, as their changes of work function are off by 69 to 87%, mostly too negative, and their energies are unchecked. A second, harder search of 55 random layers found a packing over 0.1 eV lower for 3 of them, by up to 0.3 eV (16%). It moved their changes of work function, which depend strongly on the packing, by about 0.14 eV (12%) on average, and by up to 1.6 eV."], "members": [{"member": "R–COOH → RCOO* + ½ H₂", "note": "A carboxylate has bent over, and binds through its carbon too, with two single C–O bonds. Its dipole is unlike the upright form's.", "rev-vdW-DF2": -0.88, "r²SCAN+rVV10": -0.95, "optB88-vdW": -0.82, "BEEF-vdW": -0.71}, {"member": "R–C≡CH → RCC* + ½ H₂", "rev-vdW-DF2": -0.88, "r²SCAN+rVV10": -0.92, "optB88-vdW": -0.84, "BEEF-vdW": -0.74}, {"member": "R–NH₂ → RNH₂*", "rev-vdW-DF2": -2.24, "r²SCAN+rVV10": -2.34, "optB88-vdW": -2.24, "BEEF-vdW": -2.19}, {"member": "R–OH → RO* + ½ H₂", "rev-vdW-DF2": -1.81, "r²SCAN+rVV10": -1.87, "optB88-vdW": -1.78, "BEEF-vdW": -1.71}, {"member": "R–PO(OH)₂ → RPO₃* + H₂", "rev-vdW-DF2": -1.87, "r²SCAN+rVV10": -1.91, "optB88-vdW": -1.81, "BEEF-vdW": -1.66}, {"member": "R–PO(OH)₂ → RPO₃H* + ½ H₂", "rev-vdW-DF2": -1.71, "r²SCAN+rVV10": -1.79, "optB88-vdW": -1.69, "BEEF-vdW": -1.59}, {"member": "R–SH → RS* + ½ H₂", "rev-vdW-DF2": -1.62, "r²SCAN+rVV10": -1.68, "optB88-vdW": -1.58, "BEEF-vdW": -1.47}, {"member": "R–SO₃H → RSO₃* + ½ H₂", "rev-vdW-DF2": -2.71, "r²SCAN+rVV10": -2.82, "optB88-vdW": -2.68, "BEEF-vdW": -2.54}], "agreement": {"margin": 0.3, "all methods": {"on_each_member's_sign": {"agree": 8, "disagree": 0}, "on_each_pair's_order": {"agree": 21, "disagree": 0, "too_close_to_tell": 7}}, "r²SCAN+rVV10 against rev-vdW-DF2": {"on_each_member's_sign": {"agree": 8, "disagree": 0}, "on_each_pair's_order": {"agree": 21, "disagree": 0, "too_close_to_tell": 7}, "mean_difference": -0.07, "mean_absolute_difference_as_percent_of_the_mean_size": 4.1, "mean_absolute_difference_in_changes_between_members_as_percent_of_their_mean_size": 4.2}, "optB88-vdW against rev-vdW-DF2": {"on_each_member's_sign": {"agree": 8, "disagree": 0}, "on_each_pair's_order": {"agree": 21, "disagree": 0, "too_close_to_tell": 7}, "mean_difference": 0.035, "mean_absolute_difference_as_percent_of_the_mean_size": 2.0, "mean_absolute_difference_in_changes_between_members_as_percent_of_their_mean_size": 3.2}, "BEEF-vdW against rev-vdW-DF2": {"on_each_member's_sign": {"agree": 8, "disagree": 0}, "on_each_pair's_order": {"agree": 21, "disagree": 0, "too_close_to_tell": 7}, "mean_difference": 0.139, "mean_absolute_difference_as_percent_of_the_mean_size": 8.1, "mean_absolute_difference_in_changes_between_members_as_percent_of_their_mean_size": 8.0}}}]}